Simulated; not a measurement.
{"material": "R-3c Cr₂O₃(0001) on R-3c Fe₂O₃(0001)", "family": "junctions of semiconductors and insulators", "design": {"substrate": "Fe2O3", "film": "Cr2O3", "fit": 1}, "method": "One abrupt interface between two stoichiometric slabs in vacuum, at 0 K, with the film strained to the substrate. Indices are on the axes of each space group's standard setting. Each crystal was relaxed beforehand in r²SCAN+rVV10 in VASP. The learned potential PET-MAD ranked its faces and endings, and with D3 chose the arrangement, and but for magnetic metals and some other magnets set the film's thinning and inner displacements and each slab's far face, which DFT holds as they are. r²SCAN+rVV10 in our DFT code (PAW, 480 eV, dipole correction) relaxed up to 6 Å on each side of the interface, and the same atoms of each slab alone, for up to three pairs of endings. The values are those of the pair with the highest work of separation less the cost of its two cuts, which is the potential's less what the bare slabs gain in DFT. Band edges are those of the unstrained bulk crystals in HSE06, plus any spin–orbit shift from r²SCAN in VASP, lined up by the atoms' potentials in each slab's middle, and followed to the interface along any field there.", "check_against_measurements": {"summary": "The valence offsets were compared with published measurements on 103 pairs, whatever face was measured, and the conduction offsets on 40, many of them derived from measured gaps. They were 0.91 and 0.93 eV off (root mean square). Half of the valence offsets were within 0.38 eV, but 19 missed by over 1 eV, and the worst by 3.9 eV. Sorted afterwards, those with a face that is said to be made neutral by a partly filled plane, or with a warning of a field, did no better than predicting no change, and those with a gap of over 6 eV were about 1.2 eV off. The work and the dipole are unchecked. About a fifth of the library was added after this comparison: most of its magnets, ordered alloys and semimetals, every crystal of over 24 atoms, and those with Pr, Nd or a noble gas.", "properties": {"valence offset": {"bar": "missed, with a mean error in a change of 0.92 eV, against a bar of 0.35 and 1.76 for predicting no change", "least_change_taken_as_resolved": "0.95 eV"}, "conduction offset": {"bar": "missed, with a mean error in a change of 0.70 eV, against a bar of 0.35 and 1.42 for predicting no change", "least_change_taken_as_resolved": "0.95 eV"}}}, "known_limit": "Our DFT code often warns that a k-mesh, which is shifted off Γ, lacks the crystal's symmetry. For 107 bulk crystals with that warning, the HSE06 gaps were within 0.1 eV of VASP's. Its effect on the slabs is untested.", "warnings": ["HSE06 can miss a magnet's gap by over 1 eV. It makes those of iron(III)'s and chromium(III)'s oxides too wide, and those of manganese(II)'s compounds too narrow.", "Only one relative direction of the two magnets' spins was tried.", "Nothing tests how far the two crystals would react in time, or whether this interface could be grown. Other faces, endings or oxygen contents can give very different values."], "caution": "Some of these results are doubtful; see the notes after them.", "substrate": {"formula": "Fe2O3", "space_group": "R-3c", "lattice_lengths_A": [4.993, 4.993, 13.698], "face": "(0001)", "cells_in_the_ending": 1, "outer_planes_before_relaxing": "Fe, O₃ at 0.8 Å, Fe at 1.7 Å, Fe at 2.3 Å", "on_the_relaxed_bare_face": "each element's outermost atom lies at a depth of 0.0 Å for Fe and 0.3 Å for O", "space_group_note": "The group is that without the spins. The cell was relaxed in a magnetic order of lower symmetry.", "hse06_gap_eV": 3.44, "r2scan_rvv10_gap_without_spin_orbit_coupling_eV": 1.54, "spin_orbit_coupling_included": false, "bare_ionisation_energy_eV": 5.98, "bare_electron_affinity_eV": 2.54}, "film": {"formula": "Cr2O3", "space_group": "R-3c", "lattice_lengths_A": [4.943, 4.943, 13.626], "face": "(0001)", "cells_in_the_ending": 1, "outer_planes_before_relaxing": "Cr, O₃ at 0.9 Å, Cr at 1.9 Å, Cr at 2.3 Å", "on_the_relaxed_bare_face": "each element's outermost atom lies at a depth of 0.0 Å for Cr and 0.4 Å for O", "space_group_note": "The group is that without the spins. The cell was relaxed in a magnetic order of lower symmetry.", "note": "The lattice lengths are the unstrained crystal's, and the bare levels the strained film's.", "hse06_gap_eV": 4.54, "r2scan_rvv10_gap_without_spin_orbit_coupling_eV": 2.59, "spin_orbit_coupling_included": false, "bare_ionisation_energy_eV": 6.34, "bare_electron_affinity_eV": 1.8}, "fit": "1 cell of Cr₂O₃(0001) on 1 of Fe₂O₃(0001), with [11-20] along [1-210], in 21.6 Å² and 90 atoms; the film is strained by +1.0% and +1.0% in the plane and −0.6% along its normal", "values": {"valence_offset_eV": 0.4, "conduction_offset_eV": 1.5, "work_of_separation_J_per_m2": 3.46, "shortest_distance_across_A": 2.04, "interface_dipole_eV": 0.76, "alignment": "staggered (type II), with the lower conduction edge in Fe₂O₃ and the higher valence edge in Cr₂O₃"}, "standard_errors": {}, "definitions": {"valence_offset_eV": "The film's valence edge less the substrate's.", "conduction_offset_eV": "The film's conduction edge less the substrate's.", "work_of_separation_J_per_m2": "The energy to part the interface into two relaxed slabs, with the film still strained.", "shortest_distance_across_A": "The shortest distance between an atom of the substrate and one of the film.", "interface_dipole_eV": "How far joining raises the film's levels against the substrate's, from where a common vacuum level puts them."}, "search": ["the learned potential PET-MAD, with D3's dispersion, relaxed 32 placings, and has a work of separation of 2.82 J/m² for this one", "Fe₂O₃ ends, before relaxing and in one cell of its face, in Fe, O₃ at 0.8 Å, Fe at 1.7 Å, Fe at 2.3 Å", "Cr₂O₃ ends, before relaxing and in one cell of its face, in Cr, O₃ at 0.9 Å, Cr at 1.9 Å, Cr at 2.3 Å", "the potential has no spin, and was given Ga in place of Fe and Ga in place of Cr"], "other_endings": [], "bonding": "shortest distance across 2.04 Å (Cr–O, the film's atom first); contacts within 1.17 times their covalent radii and 0.7 Å of both atoms' shortest: Cr–O 13.9 per nm² at 2.04 Å, O–Fe 13.9 per nm² at 2.10 Å, Cr–Fe 4.6 per nm² at 2.71 Å", "magnetism": ["bulk Fe₂O₃ is antiferromagnetic, with 3.9 µB on Fe, which came lowest from 10 collinear starts in VASP's r²SCAN before it was relaxed, by 102 meV for each magnetic atom; longer and non-collinear orders weren't tried, and the real crystal's may differ", "in our DFT code's spheres, which differ from VASP's, its magnetic atoms nearest the interface have 3.7 µB on Fe, against 3.3 µB on Fe at the bare face; inside the slab they have 3.7 µB on Fe", "Fe₂O₃'s cells are counted as magnetic ones, and its slab's moments needn't cancel", "bulk Cr₂O₃ is antiferromagnetic, with 2.8 µB on Cr, which came lowest from 10 collinear starts in VASP's r²SCAN before it was relaxed, by 23 meV for each magnetic atom; longer and non-collinear orders weren't tried, and the real crystal's may differ", "in our DFT code's spheres, which differ from VASP's, its magnetic atoms nearest the interface have 2.3 µB on Cr, against 2.1 µB on Cr at the bare face; inside the slab they have 2.4 µB on Cr", "Cr₂O₃'s cells are counted as magnetic ones, and its slab's moments needn't cancel", "with spins started as in the bulk, the joined cell has 0.0 µB, and its parts 0.0"], "moments_of_the_structures_atoms_bohr_magnetons": [3.32, -0.02, -0.02, -0.02, -3.63, -3.75, 0.04, 0.04, 0.04, 3.68, 3.69, -0.0, -0.0, -0.0, -3.68, -3.69, 0.0, 0.0, 0.0, 3.69, 3.69, -0.0, -0.0, -0.0, -3.69, -3.69, 0.0, 0.0, 0.0, 3.69, 3.69, -0.0, -0.0, -0.0, -3.69, -3.69, 0.0, 0.0, 0.0, 3.68, 3.68, -0.01, -0.01, -0.0, -3.69, -3.73, -0.08, -0.07, -0.07, 3.7, 2.09, -0.05, -0.05, -0.05, -2.24, 2.38, 0.0, 0.0, 0.0, -2.31, 2.32, 0.0, 0.0, 0.0, -2.35, 2.38, 0.0, 0.0, 0.0, -2.36, 2.36, 0.0, 0.0, 0.0, -2.36, 2.36, 0.0, 0.0, 0.0, -2.34, 2.36, 0.0, 0.0, 0.0, -2.36, 2.35, 0.07, 0.07, 0.07, -2.34], "structure": {"cell_A": [[4.993, 0.0, 0.0], [-2.496, 4.324, 0.0], [0.0, 0.0, 51.84]], "symbols": "Fe O O O Fe Fe O O O Fe Fe O O O Fe Fe O O O Fe Fe O O O Fe Fe O O O Fe Fe O O O Fe Fe O O O Fe Fe O O O Fe Fe O O O Fe Cr O O O Cr Cr O O O Cr Cr O O O Cr Cr O O O Cr Cr O O O Cr Cr O O O Cr Cr O O O Cr Cr O O O Cr", "substrate_atoms": 50, "positions_from_the_learned_potential_A": [[0.0, 0.0, 6.63], [3.33, 2.76, 6.76], [0.94, 1.5, 6.76], [3.22, 0.06, 6.76], [0.0, 2.88, 7.64], [2.5, 1.44, 8.0], [-0.77, 1.54, 8.99], [1.54, 2.88, 9.0], [-0.77, 4.22, 9.0], [2.5, 4.32, 9.86], [-0.0, 2.88, 10.4], [0.77, 1.33, 11.24], [3.46, 0.0, 11.24], [-1.73, 3.0, 11.24], [2.5, 1.44, 12.08], [0.0, 0.0, 12.69], [1.73, 0.11, 13.52], [4.03, 1.44, 13.52], [1.73, 2.77, 13.52], [-0.0, 2.88, 14.36], [2.5, 1.44, 14.97], [0.77, 4.21, 15.81], [-1.53, 2.88, 15.81], [0.77, 1.55, 15.81], [2.5, 4.32, 16.64], [0.0, 2.88, 17.25], [1.73, 3.0, 18.09], [1.53, 0.0, 18.09], [-0.77, 1.33, 18.09], [2.5, 1.44, 18.93], [0.0, 0.0, 19.54], [3.26, 2.77, 20.37], [0.96, 1.44, 20.37], [3.26, 0.11, 20.37], [-0.0, 2.88, 21.21], [2.5, 1.44, 21.82], [-0.77, 1.55, 22.66], [1.53, 2.88, 22.66], [-0.77, 4.21, 22.66], [4.99, 0.0, 23.48], [-0.0, 2.88, 24.06], [0.75, 1.32, 24.88], [0.98, 4.32, 24.88], [-1.74, 3.01, 24.88], [2.5, 1.44, 25.7], [-0.0, 0.0, 26.3], [1.74, 0.13, 27.11], [4.01, 1.44, 27.11], [1.74, 2.76, 27.12], [-0.0, 2.89, 27.93], [2.49, 1.45, 45.21], [1.66, 3.01, 45.07], [-0.94, 4.27, 45.07], [-0.73, 1.39, 45.07], [-0.0, 2.89, 44.18], [-0.0, 0.01, 43.83], [0.77, 4.23, 42.83], [-1.54, 2.9, 42.83], [0.77, 1.56, 42.83], [2.49, 1.45, 41.99], [-0.0, 2.89, 41.4], [1.73, 0.12, 40.58], [4.03, 1.45, 40.58], [1.73, 2.78, 40.58], [-0.0, 0.01, 39.64], [2.49, 1.45, 39.26], [0.76, 1.34, 38.32], [3.46, 0.01, 38.32], [-1.73, 3.0, 38.32], [-0.0, 2.89, 37.38], [-0.0, 0.01, 37.0], [-0.77, 1.56, 36.06], [1.53, 2.89, 36.06], [-0.77, 4.22, 36.06], [2.49, 1.45, 35.13], [-0.0, 2.89, 34.74], [3.26, 2.78, 33.81], [0.96, 1.45, 33.81], [3.26, 0.12, 33.81], [-0.0, 0.01, 33.0], [2.49, 1.45, 32.37], [1.74, 3.02, 31.57], [1.51, 0.01, 31.57], [-0.76, 1.32, 31.57], [-0.0, 2.89, 30.76], [-0.0, 0.01, 30.16], [0.76, 4.2, 29.34], [-1.52, 2.89, 29.34], [0.76, 1.58, 29.34], [2.49, 1.45, 28.53]], "relaxed_positions_A": [[0.0, 0.0, 6.63], [3.33, 2.76, 6.76], [0.94, 1.5, 6.76], [3.22, 0.06, 6.76], [0.0, 2.88, 7.64], [2.5, 1.44, 8.0], [-0.77, 1.54, 8.99], [1.54, 2.88, 9.0], [-0.77, 4.22, 9.0], [2.5, 4.32, 9.86], [-0.0, 2.88, 10.4], [0.77, 1.33, 11.24], [3.46, 0.0, 11.24], [-1.73, 3.0, 11.24], [2.5, 1.44, 12.08], [0.0, 0.0, 12.69], [1.73, 0.11, 13.52], [4.03, 1.44, 13.52], [1.73, 2.77, 13.52], [0.0, 2.88, 14.36], [2.5, 1.44, 14.97], [0.77, 4.21, 15.81], [-1.53, 2.88, 15.81], [0.77, 1.55, 15.81], [2.5, 4.32, 16.64], [0.0, 2.88, 17.25], [1.73, 3.0, 18.09], [1.53, 0.0, 18.09], [-0.77, 1.33, 18.09], [2.5, 1.44, 18.93], [0.0, 0.0, 19.54], [3.26, 2.77, 20.37], [0.96, 1.44, 20.37], [3.26, 0.11, 20.37], [0.0, 2.88, 21.21], [2.5, 1.44, 21.82], [-0.77, 1.55, 22.66], [1.53, 2.88, 22.66], [-0.77, 4.21, 22.66], [4.99, 0.0, 23.48], [-0.0, 2.88, 24.09], [0.76, 1.33, 24.92], [0.96, 4.32, 24.92], [-1.73, 3.0, 24.92], [2.5, 1.44, 25.73], [-0.0, 0.0, 26.36], [1.73, 0.13, 27.2], [4.02, 1.44, 27.2], [1.74, 2.77, 27.2], [-0.0, 2.89, 28.02], [2.49, 1.45, 45.31], [1.66, 3.01, 45.17], [-0.94, 4.27, 45.17], [-0.73, 1.38, 45.17], [-0.0, 2.89, 44.28], [-0.0, 0.01, 43.93], [0.77, 4.22, 42.93], [-1.54, 2.89, 42.93], [0.77, 1.55, 42.94], [2.49, 1.45, 42.09], [-0.0, 2.89, 41.5], [1.73, 0.12, 40.68], [4.03, 1.45, 40.68], [1.73, 2.77, 40.68], [-0.0, 0.0, 39.74], [2.49, 1.45, 39.36], [0.76, 1.33, 38.42], [3.46, 0.0, 38.42], [-1.73, 3.0, 38.42], [-0.0, 2.89, 37.48], [-0.0, 0.0, 37.1], [-0.77, 1.56, 36.16], [1.53, 2.89, 36.16], [-0.77, 4.22, 36.17], [2.49, 1.45, 35.23], [-0.0, 2.89, 34.84], [3.26, 2.78, 33.91], [0.96, 1.44, 33.91], [3.26, 0.12, 33.91], [-0.0, 0.0, 32.98], [2.49, 1.45, 32.6], [1.72, 3.0, 31.68], [1.53, -0.0, 31.68], [-0.76, 1.34, 31.68], [-0.0, 2.89, 30.73], [-0.0, 0.0, 30.38], [0.77, 4.22, 29.45], [-1.54, 2.88, 29.45], [0.77, 1.55, 29.45], [2.49, 1.45, 28.55]], "largest_force_eV_per_A": 0.032}, "notes_on_the_results": {"warnings": ["Alone, the slab of Cr₂O₃ has states deep in its gap, as a face that isn't fully reconstructed does. Its bare levels, the dipole and the work may therefore be far from a real surface's, and so may the line-up where the crystals hardly bond."]}, "run_times": ["structure search with the learned potential PET-MAD and D3 (90 atoms): 139 s on 16 vCPUs (Intel Xeon).", "r²SCAN+rVV10 potentials and edges of a bulk crystal in our DFT code, 2 runs (10 atoms): 8 to 21 s each on 16 vCPUs (AMD EPYC).", "HSE06 band edges of a bulk crystal in our DFT code, 2 runs (10 atoms): 16 to 43 s each on 16 vCPUs (AMD EPYC, Intel Xeon).", "r²SCAN+rVV10 relaxation of a slab in our DFT code, 3 runs (40 to 90 atoms): 95 to 854 s each on 16 vCPUs (AMD EPYC, Intel Xeon).", "r²SCAN+rVV10 single point of a slab in our DFT code, 3 runs (40 to 90 atoms): 36 to 975 s each on 16 vCPUs (AMD EPYC, Intel Xeon)."]}